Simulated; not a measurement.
{"formula": "SrGa", "space_group": "P-1", "property": "orbital make-up of the electronic states", "method": {"name": "r²SCAN, with Löwdin's projections of the states", "program": "our DFT code", "known_error": "In our tests on 61 crystals, our DFT code and VASP agreed within 0.05 eV on a centre and 1 point on a share nine times in ten, but another choice of orbitals often changes a share by 10 to 60% of itself, and typically moves a centre by 0.1 eV, or by 0.3 for an early metal's d and 0.7 for a metal's p."}, "notes": ["Our DFT code projects the states on free atoms' orbitals, made orthogonal by Löwdin's method, and our own script averages over energy, so counts and shares are approximate.", "A shell's centre is the mean energy of the middle 80% of its filled states, over all its element's atoms, and its marks are the means around their 10% and 90% points. Its count includes its share of the bonds, so a formally empty shell has one too.", "Energies are from the Fermi level, and states are counted down to −17 eV. A shell may have gaps between its marks, so its centre is a mean and needn't be a level. Weight in a distant band can pull a mark far out, and the centre too.", "Densities of states are of both spins, and are converged to about 5%, except beside narrow peaks and in dips. Those at the Fermi level are averaged over about 0.1 eV, so beside a steep edge they take in its tail.", "The rest of the states lies in shells that aren't named, such as most elements' outer s, or in no orbital, as between the atoms. Most metals' empty p shells aren't projected on, so their neighbours' counts and shares take in part of that weight.", "The empty d shell of Sr is projected on for the shares, and not for the counts.", "The d shell of Sr is wide enough to take in part of the neighbours' states, so its weight at the Fermi level can be too high."], "caution": "The crystal's structure or ground state is in some doubt; see the notes after the results.", "values": {"filled_shells": {"Ga 4s": {"electrons_per_atom": 1.4, "centre_eV": -5.85, "lower_mark_eV": -8.4, "upper_mark_eV": -2.8}, "Ga 4p": {"electrons_per_atom": 2.8, "centre_eV": -1.72, "lower_mark_eV": -5.4, "upper_mark_eV": -0.4}}, "states_at_the_fermi_level_per_eV_per_atom": 0.55, "mean_states_per_eV_per_atom_in_ranges_from_the_fermi_level": {"−1.5 to 0 eV": 0.64, "−0.3 to 0 eV": 0.51, "0 to 0.3 eV": 0.49, "0 to 1.5 eV": 0.56}, "shares_at_the_fermi_level_percent": {"Ga 4p": 48, "Sr 4d": 45, "Ga 4s": 2, "the rest": 5}, "states_at_the_fermi_level_per_eV_per_atom_of_its_element": {"Sr 4d": 0.49, "Ga 4s": 0.017, "Ga 4p": 0.53}}, "structure": {"cell": {"a": 6.101, "b": 6.366, "c": 6.683, "alpha": 68.35, "beta": 77.34, "gamma": 83.95}, "sites": [["Sr", "2i", 0.1686, 0.2948, 0.3566], ["Sr", "2i", 0.2757, 0.8481, 0.9307], ["Ga", "2i", 0.2853, 0.3883, 0.807], ["Ga", "2i", 0.3776, 0.7345, 0.4439]], "relaxed_in": "r²SCAN", "starting_structure": "a guess, made by putting other elements into another crystal's structure, and relaxing or resizing it with learned potentials"}, "ground_state": {"method": "r²SCAN", "program": "our DFT code", "energy_above_hull_meV_per_atom": 35, "magnetic_order": "none"}, "notes_on_the_results": {"notes": ["Within 1.5 eV of the Fermi level the density of states, per eV and atom and averaged over about 0.1 eV, is highest (0.80) at −0.95 eV. It stays above half of that from −2.28 to +0.58 eV, which reaches beyond those 1.5 eV. Within 1.5 eV of the Fermi level it is lowest (0.36) at +0.65 eV.", "The remaining notes are on the crystal's structure and ground state.", "Another structure of this formula, one built by analogy with a form of SrIn, in space group Cmcm, lies 9 meV per atom below the crystal."]}, "run_times": {"this_property": ["Our DFT code, r²SCAN single point with density of states, 2 runs (8 atoms, 6×6×6 k-mesh, 11×11×11 k-mesh for the density of states): 56 to 60 s each on 16 vCPUs (AMD EPYC).", "Of these, the runs added for the analysis of the shells (methods run: r²SCAN) used 16 vCPU-minutes.", "Of these, the runs added for the analysis of the Fermi level (methods run: r²SCAN) used 15 vCPU-minutes.", "A calculation may also rest on runs that weren't added for it."]}}